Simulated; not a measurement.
{"property": "nucleation of a metal on a surface: a small cluster, flat against heaped", "metal": "Re", "atoms": 3, "substrate": "bare α-Al₂O₃(0001)", "series": ["Re clusters on bare α-Al₂O₃(0001), by the number of atoms", "Clusters of 3 atoms on bare α-Al₂O₃(0001), by the metal", "Clusters of 3 Re atoms, by the substrate"], "slab": "The slab was cut from the bulk crystal, with 4 Al–O₃–Al layers, of which the lowest is held. Its back is bare and relaxed. Its cell has 140 atoms.", "method": "Plane-wave PAW DFT, with a dipole correction, a 2×2 k-mesh and 0.03 eV of Gaussian smearing, from which the energies are extrapolated to none. r²SCAN+rVV10 (cutoff 570 eV) chose the structures. PBEsol (510 eV) and rev-vdW-DF2 (510 eV) relaxed those again wherever they give a value, with no wider search. All are on r²SCAN+rVV10's lattice. In the DFT code each final energy had a search for lower electronic states with collinear spins, which doesn't try every magnetic order. There is no spin–orbit, zero-point or thermal term, and no vibrations were calculated. The free atom is in each method's lowest state, which needn't be the real atom's.", "search": "The learned potentials PET-MAD-S v1.6.0 and PET-OMat-S v1.0.0 (with D3) and a third one relaxed 370 random, grown and altered starts, and any that split or came within 4.3 Å of its periodic image was dropped. r²SCAN+rVV10 at 450 eV on a 1×1 k-mesh shifted off Γ began to relax 17 of their low structures, and went on with 6, of which 3 had the full settings. A potential also chose some of the relaxations' steps, but every structure here ends on DFT's own forces (at most 0.06 eV/Å, or 0.08 in the other relaxed methods).", "definitions": "A cluster is heaped if an atom sits on top of others, or stands over 1.2 Å above one and clearly further from the slab, so an upright one counts. Any other is called flat, and can be tilted, puckered or even three-dimensional. Either may be a saddle. One under which a bond of the slab has parted counts apart, as reacted. Reactions, alloying and defects weren't searched for. But for their difference, the energies are of the lower of flat and heaped, and a positive binding is a gain.", "known_errors": "This method missed our own marks against measurements. In r²SCAN+rVV10, dimers' binding on metals had a median error of 47% (0.09 eV; always guessing the measured median gives 34%), too strong in 6 of 14, with the right sign in 10 of 11 changes over 0.1 eV. Lone atoms' binding, nearly all on metals, had a median error of 26% (0.53 eV; always guessing the measured median gives 15%), too strong in 21 of 26, with the right sign in 48 of 62 changes over 0.1 eV. Whether the flat cluster of six is the lower gave the observed wetting in 50 of 59 pairs, and wrongly said 'wets' in 9 and 'does not wet' in 0, while guessing that metals alone are wetted gets 50. No nitride, silica or passivated face was among these. A search of twice the effort from another seed, on 25 random pairs of this sort, ended over 0.1 eV lower for 8 of 129 structures and as much higher for 1 (by at most 1.2 eV, or 11% of that one's binding against free atoms). It found 6 forms that the first hadn't, and missed 3. With a denser mesh (and a metal one layer thicker) or a wider sheet, the binding per atom of 12 clusters of four against free atoms moved by at most 0.09 eV (2%). Heaped less flat moved by at most 0.11 eV (10% of its mean size), but for one case whose new search missed the lowest heap, by 2.0 eV.", "doubts": ["Some of these results are doubtful; see the notes after them."], "energies_eV": {"heaped less flat, for the whole cluster (positive if flat is lower)": {"r²SCAN+rVV10": 0.35, "PBEsol": 0.14, "rev-vdW-DF2": 0.06}, "binding per atom, against lone adatoms": {"r²SCAN+rVV10": 2.43, "PBEsol": 3.32, "rev-vdW-DF2": 3.03}, "binding of the last atom, against a lone adatom": {"r²SCAN+rVV10": 3.41, "PBEsol": 4.53, "rev-vdW-DF2": 4.06}, "energy per atom over the bulk metal": {"r²SCAN+rVV10": 3.83, "PBEsol": 3.98, "rev-vdW-DF2": 3.74}, "binding per atom, against free atoms": {"r²SCAN+rVV10": 4.12, "PBEsol": 4.81, "rev-vdW-DF2": 4.34}}, "agreement_on_the_sign": {"heaped less flat, for the whole cluster (positive if flat is lower)": "all 3 methods agree", "binding per atom, against lone adatoms": "all 3 methods agree"}, "structures_in_r²SCAN+rVV10": {"surface_cell_ang": [[12.58, 0.0], [-6.29, 10.89]], "flat": {"shape": "planar", "raised_atoms": 0, "distances_between_neighbours_ang": [2.28, 2.28, 2.31], "each_atom's_nearest_in_the_slab_ang": ["O 2.11", "O 2.12", "O 2.11"], "heights_over_the_clean_slab's_highest_atom_but_H_ang": [1.83, 1.82, 1.82], "largest_move_of_a_slab_atom_but_H_ang": 0.46, "bader_charge_e": 0.0, "atoms'_Hirshfeld_moments_muB": [1.1, -0.9, 0.7], "moment_of_the_cell_muB": 1.0, "highest_filled_and_lowest_empty_level_on_the_mesh_from_the_vacuum_eV": [-5.0, -3.73], "binding_within_the_cluster_lifted_off_and_frozen_eV": 6.61, "binding_of_that_frozen_cluster_to_the_slab_eV": 5.77, "distance_to_its_periodic_image_ang": 10.5, "atoms_from_its_middle_ang": ["Re -0.54 -1.21 0.00", "Re 1.30 0.12 0.00", "Re -0.76 1.09 0.00"], "nearest_slab_atoms_ang": ["O -1.11 -1.14 -2.02", "O -0.40 1.53 -2.03", "O 1.55 -0.42 -2.03", "Al -2.70 -0.48 -1.38", "Al 0.96 2.58 -1.39", "Al 1.78 -2.13 -1.39", "O -2.93 1.11 -2.02", "O 2.45 1.98 -2.01", "O 0.51 -3.12 -2.01", "Al 0.01 -0.01 -2.99", "O -2.00 3.52 -1.93", "O -2.03 -3.52 -1.94", "O 4.07 -0.03 -1.94"]}, "heaped": {"shape": "planar", "raised_atoms": 1, "distances_between_neighbours_ang": [2.21, 2.23, 2.44], "each_atom's_nearest_in_the_slab_ang": ["O 2.07, O 2.16, O 2.20", "Al 3.13, O 3.44", "Al 2.68"], "heights_over_the_clean_slab's_highest_atom_but_H_ang": [1.36, 3.13, 3.01], "largest_move_of_a_slab_atom_but_H_ang": 0.55, "bader_charge_e": -0.04, "atoms'_Hirshfeld_moments_muB": [0.9, 0.0, 0.1], "moment_of_the_cell_muB": 1.0, "highest_filled_and_lowest_empty_level_on_the_mesh_from_the_vacuum_eV": [-4.28, -3.31], "binding_within_the_cluster_lifted_off_and_frozen_eV": 6.7, "binding_of_that_frozen_cluster_to_the_slab_eV": 5.33, "distance_to_its_periodic_image_ang": 10.7, "atoms_from_its_middle_ang": ["Re -0.19 0.75 -1.14", "Re 1.05 0.17 0.63", "Re -0.87 -0.92 0.51"], "nearest_slab_atoms_ang": ["O 0.98 0.34 -2.81", "O -0.62 2.24 -2.64", "O -1.50 -0.14 -2.68", "Al 2.28 1.34 -2.01", "Al -1.24 -1.81 -1.99", "Al -0.37 0.79 -4.05"]}}, "lone_adatom": {"binding_against_the_free_atom_eV": {"r²SCAN+rVV10": 1.7, "PBEsol": 1.48, "rev-vdW-DF2": 1.31}, "in_r²SCAN+rVV10": {"each_atom's_nearest_in_the_slab_ang": ["O 2.30, O 2.44, Al 2.59"], "heights_over_the_clean_slab's_highest_atom_but_H_ang": [1.81], "largest_move_of_a_slab_atom_but_H_ang": 0.43, "bader_charge_e": 0.05, "atoms'_Hirshfeld_moments_muB": [4.7], "moment_of_the_cell_muB": 5.0, "highest_filled_and_lowest_empty_level_on_the_mesh_from_the_vacuum_eV": [-4.76, -2.56]}}, "free_atom's_unpaired_electrons": {"r²SCAN+rVV10": 5.0, "PBEsol": 5.0, "rev-vdW-DF2": 5.0, "HSE06+D3(BJ)": 5.0}, "bulk_metal_cohesive_energy_eV": {"r²SCAN+rVV10": 7.96, "PBEsol": 8.79, "rev-vdW-DF2": 8.08}, "clean_slab_in_r²SCAN+rVV10": {"band_edges_from_the_vacuum_on_a_3x3_mesh_through_Gamma_eV": [-6.64, -1.28]}, "other_runs": "Those of the lone adatom, the clean slab and the other references are in this pair's record of two atoms, and each smaller cluster's in its own.", "notes_on_the_results": {"doubts": ["The program questioned the state or energy of the flat cluster of 2 in HSE06+D3(BJ) (dispersion_reference_change) and the heaped cluster of 2 in HSE06+D3(BJ) (dispersion_reference_change)."]}, "run_times": ["relaxations with a learned potential, and not DFT, 4 runs (143 atoms): 1 to 13 s each on one shared H100.", "search for a cluster's structures on the learned potential PET-MAD-S v1.6.0 (143 atoms): 709 s on 8 vCPUs (Intel Xeon).", "search for a cluster's structures on the learned potential PET-OMat-S v1.0.0 (143 atoms): 797 s on 8 vCPUs (Intel Xeon).", "r²SCAN+rVV10 points of a first look at a cluster, in the DFT code, 9 runs (143 atoms): 355 to 1,320 s each on 8 vCPUs (AMD EPYC 9755, Intel Xeon).", "r²SCAN+rVV10 points of a first look at a cluster (first steps chosen on PET-MAD-S v1.6.0, corrected to them), in the DFT code, 3 runs (143 atoms): 478 to 1,468 s each on 8 vCPUs (AMD EPYC, AMD EPYC 9755, Intel Xeon).", "r²SCAN+rVV10 points of a first look at a cluster (first steps chosen on PET-OMat-S v1.0.0, corrected to them), in the DFT code, 5 runs (143 atoms): 469 to 1,223 s each on 8 vCPUs (AMD EPYC 9755, Intel Xeon).", "r²SCAN+rVV10 points that relax a cluster (first steps chosen on PET-OMat-S v1.0.0, corrected to them), in the DFT code, 4 runs (143 atoms): 304 to 868 s each on 8 vCPUs (AMD EPYC 9755, Intel Xeon).", "r²SCAN+rVV10 points that relax a cluster, in the DFT code, 2 runs (143 atoms): 441 to 470 s each on 8 vCPUs (AMD EPYC 9755, Intel Xeon).", "r²SCAN+rVV10 points that relax a cluster, with the search for lower states (first steps chosen on PET-OMat-S v1.0.0, corrected to them), in the DFT code, 2 runs (143 atoms): 1,319 to 5,631 s each on 16 vCPUs (Intel Xeon).", "r²SCAN+rVV10 points that relax a cluster, with the search for lower states, in the DFT code (143 atoms): 1,718 s on 16 vCPUs (AMD EPYC 9755).", "PBEsol points that relax a cluster, with the search for lower states (first steps chosen on PET-OMat-S v1.0.0, corrected to them), in the DFT code (143 atoms): 467 s on 16 vCPUs (Intel Xeon).", "rev-vdW-DF2 points that relax a cluster, with the search for lower states (first steps chosen on PET-OMat-S v1.0.0, corrected to them), in the DFT code (143 atoms): 501 s on 16 vCPUs (AMD EPYC 9755).", "r²SCAN+rVV10 single points of a cluster lifted off its slab, with the search for lower states, in the DFT code, 2 runs (3 atoms): 291 to 427 s each on 8 vCPUs (AMD EPYC, AMD EPYC 9755).", "PBEsol points that relax a cluster, with the search for lower states, in the DFT code (143 atoms): 481 s on 16 vCPUs (AMD EPYC 9755).", "rev-vdW-DF2 points that relax a cluster, with the search for lower states, in the DFT code (143 atoms): 851 s on 16 vCPUs (AMD EPYC)."]}